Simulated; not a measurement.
{"formula": "Co2Pt7", "space_group": "Fmmm", "property": "a calculation that gave no result", "of": {"calculation": "small strains"}, "method": {"name": "small strains, for the crystal as relaxed in r²SCAN", "program": "The DFT code for the ground state"}, "notes": ["The remaining notes are on the crystal's structure and ground state.", "r²SCAN can give a metal moments that are too large, or that the real one lacks, and can choose the wrong order."], "structure": {"cell": {"a": 3.855, "b": 11.635, "c": 11.658}, "sites": [["Co", "8h", 0, 0.3316, 0], ["Pt", "4a", 0, 0, 0], ["Pt", "8i", 0, 0, 0.3358], ["Pt", "16m", 0, 0.1696, 0.159]], "relaxed_in": "r²SCAN", "starting_structure": "a guess, made by putting other elements into another crystal's structure, and relaxing or resizing it with learned potentials"}, "ground_state": {"method": "r²SCAN", "program": "dft", "energy_above_hull_meV_per_atom": 0, "magnetic_order": "ferromagnetic"}, "notes_on_the_results": {"notes": ["A strained cell's electrons did not reach self-consistency."]}, "run_times": {"this_calculation": ["r²SCAN relaxation in a fixed cell for the elastic constants, 2 runs (9 atoms, 15×15×15 k-mesh, spin-polarised, 5 steps): 21 to 23 min each on 16 vCPUs (AMD EPYC).", "r²SCAN relaxation in a fixed cell for the elastic constants, with its SCF unconverged, 4 runs (9 atoms, 15×15×15 k-mesh, spin-polarised): 16 to 31 min each on 16 vCPUs (AMD EPYC), summing to 97 min.", "Together these used 38 vCPU-hours."]}}